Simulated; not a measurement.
{"series": "Paramagnetic pairs with Al on a site of Zn in wurtzite ZnO, at the charge +1", "what_changes": "its partner (a small v is a vacancy)", "about": "These values are gathered from the members' own records, and the series may have further members that aren't given here. A pair of members is compared in the methods that have both. The methods disagree on it if two put it in opposite orders, each by more than any stated margin, and it's otherwise too close to tell if one is within that margin. Signs are counted likewise. A percentage is null where the mean size is within the margin. Agreement between methods doesn't show that they're right.", "quantities": [{"quantity": "the principal hyperfine coupling of ¹⁷O, for the shell and along the axis where it's largest in HSE06, in MHz", "methods_and_checks": ["These are calculated by DFT in VASP, in HSE06, a dielectric-dependent PBE0, r²SCAN and PBEsol, all at HSE06's static structure, with no spin–orbit coupling. Even in the hybrids, a small isotropic part can be off by tens of per cent or more for that reason, as each record's tests on radicals show. Each cell has one k-point. For the same spin density a coupling goes as 1/S. Against measured couplings, HSE06's median error in size was 7% for nuclei other than transition-metal guests' own, which passed our check, and 39% for those, which missed it: d³ and d⁵ ions were too small, and the d⁷ and d⁸ ions of Co, Ni and Cu too large."], "members": [{"member": "Ag_Zn, S = 1/2", "HSE06": -139.0, "DD-PBE0": -136.0, "r²SCAN": -127.0, "PBEsol": -90.9}, {"member": "Cu_Zn, S = 1/2", "note": "the PAW file's error in its metal's a is large", "HSE06": -66.7, "DD-PBE0": -67.8, "r²SCAN": -79.6, "PBEsol": -69.7}, {"member": "v_Zn, S = 1", "HSE06": -152.0, "DD-PBE0": -149.0, "r²SCAN": -118.0, "PBEsol": -65.1}], "agreement": {"margin": 1.0, "all methods": {"on_each_member's_sign": {"agree": 3, "disagree": 0}, "on_each_pair's_order": {"agree": 1, "disagree": 2}}, "DD-PBE0 against HSE06": {"on_each_member's_sign": {"agree": 3, "disagree": 0}, "on_each_pair's_order": {"agree": 3, "disagree": 0}, "mean_difference": 1.63, "mean_absolute_difference_as_percent_of_the_mean_size": 2.0, "mean_absolute_difference_in_changes_between_members_as_percent_of_their_mean_size": 4.8}, "r²SCAN against HSE06": {"on_each_member's_sign": {"agree": 3, "disagree": 0}, "on_each_pair's_order": {"agree": 2, "disagree": 1}, "mean_difference": 11.0, "mean_absolute_difference_as_percent_of_the_mean_size": 16.5, "mean_absolute_difference_in_changes_between_members_as_percent_of_their_mean_size": 55.0}, "PBEsol against HSE06": {"on_each_member's_sign": {"agree": 3, "disagree": 0}, "on_each_pair's_order": {"agree": 1, "disagree": 2}, "mean_difference": 44.0, "mean_absolute_difference_as_percent_of_the_mean_size": 38.6, "mean_absolute_difference_in_changes_between_members_as_percent_of_their_mean_size": 105.4}}}, {"quantity": "the principal hyperfine coupling of ⁶⁷Zn, for the shell and along the axis where it's largest in HSE06, in MHz", "methods_and_checks": ["These are calculated by DFT in VASP, in HSE06, a dielectric-dependent PBE0, r²SCAN and PBEsol, all at HSE06's static structure, with no spin–orbit coupling. Even in the hybrids, a small isotropic part can be off by tens of per cent or more for that reason, as each record's tests on radicals show. Each cell has one k-point. For the same spin density a coupling goes as 1/S. Against measured couplings, HSE06's median error in size was 7% for nuclei other than transition-metal guests' own, which passed our check, and 39% for those, which missed it: d³ and d⁵ ions were too small, and the d⁷ and d⁸ ions of Co, Ni and Cu too large."], "members": [{"member": "Ag_Zn, S = 1/2", "HSE06": -10.0, "DD-PBE0": -9.94, "r²SCAN": -11.9, "PBEsol": -9.21}, {"member": "Cu_Zn, S = 1/2", "note": "the PAW file's error in its metal's a is large", "HSE06": -2.0, "DD-PBE0": -2.06, "r²SCAN": -3.26, "PBEsol": -3.13}, {"member": "v_Zn, S = 1", "HSE06": -12.0, "DD-PBE0": -12.2, "r²SCAN": -13.1, "PBEsol": -10.2}], "agreement": {"margin": 1.0, "all methods": {"on_each_member's_sign": {"agree": 3, "disagree": 0}, "on_each_pair's_order": {"agree": 2, "disagree": 0, "too_close_to_tell": 1}}, "DD-PBE0 against HSE06": {"on_each_member's_sign": {"agree": 3, "disagree": 0}, "on_each_pair's_order": {"agree": 3, "disagree": 0}, "mean_difference": -0.0667, "mean_absolute_difference_as_percent_of_the_mean_size": 1.3, "mean_absolute_difference_in_changes_between_members_as_percent_of_their_mean_size": 2.6}, "r²SCAN against HSE06": {"on_each_member's_sign": {"agree": 3, "disagree": 0}, "on_each_pair's_order": {"agree": 3, "disagree": 0}, "mean_difference": -1.42, "mean_absolute_difference_as_percent_of_the_mean_size": 17.8, "mean_absolute_difference_in_changes_between_members_as_percent_of_their_mean_size": 8.0}, "PBEsol against HSE06": {"on_each_member's_sign": {"agree": 3, "disagree": 0}, "on_each_pair's_order": {"agree": 2, "disagree": 0, "too_close_to_tell": 1}, "mean_difference": 0.487, "mean_absolute_difference_as_percent_of_the_mean_size": 15.5, "mean_absolute_difference_in_changes_between_members_as_percent_of_their_mean_size": 29.3}}}]}